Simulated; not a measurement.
{"material": "C2/m Ga₄GeO₈(001) on P-3m1 SrMg₂N₂(0001)", "family": "junctions of semiconductors and insulators", "design": {"substrate": "SrMg2N2", "film": "Ga4GeO8", "fit": 1}, "method": "One abrupt interface between two stoichiometric slabs in vacuum, at 0 K, with the film strained to the substrate. Indices are on the axes of each space group's standard setting. Each crystal was relaxed beforehand in r²SCAN+rVV10 in VASP. The learned potential PET-MAD ranked its faces and endings, and with D3 chose the arrangement, and but for magnetic metals and some other magnets set the film's thinning and inner displacements and each slab's far face, which DFT holds as they are. r²SCAN+rVV10 in our DFT code (PAW, 480 eV, dipole correction) relaxed up to 6 Å on each side of the interface, and the same atoms of each slab alone, for up to three pairs of endings. The values are those of the pair with the highest work of separation less the cost of its two cuts, which is the potential's less what the bare slabs gain in DFT. Band edges are those of the unstrained bulk crystals in HSE06, plus any spin–orbit shift from r²SCAN in VASP, lined up by the atoms' potentials in each slab's middle, and followed to the interface along any field there.", "check_against_measurements": {"summary": "The valence offsets were compared with published measurements on 103 pairs, whatever face was measured, and the conduction offsets on 40, many of them derived from measured gaps. They were 0.91 and 0.93 eV off (root mean square). Half of the valence offsets were within 0.38 eV, but 19 missed by over 1 eV, and the worst by 3.9 eV. Sorted afterwards, those with a face that is said to be made neutral by a partly filled plane, or with a warning of a field, did no better than predicting no change, and those with a gap of over 6 eV were about 1.2 eV off. The work and the dipole are unchecked. About a fifth of the library was added after this comparison: most of its magnets, ordered alloys and semimetals, every crystal of over 24 atoms, and those with Pr, Nd or a noble gas.", "properties": {"valence offset": {"bar": "missed, with a mean error in a change of 0.92 eV, against a bar of 0.35 and 1.76 for predicting no change", "least_change_taken_as_resolved": "0.95 eV"}, "conduction offset": {"bar": "missed, with a mean error in a change of 0.70 eV, against a bar of 0.35 and 1.42 for predicting no change", "least_change_taken_as_resolved": "0.95 eV"}}}, "known_limit": "Our DFT code often warns that a k-mesh, which is shifted off Γ, lacks the crystal's symmetry. For 107 bulk crystals with that warning, the HSE06 gaps were within 0.1 eV of VASP's. Its effect on the slabs is untested.", "warnings": ["Nothing tests how far the two crystals would react in time, or whether this interface could be grown. Other faces, endings or oxygen contents can give very different values."], "caution": "Some of these results are doubtful; see the notes after them.", "substrate": {"formula": "SrMg2N2", "space_group": "P-3m1", "lattice_lengths_A": [3.603, 3.603, 6.334], "face": "(0001)", "cells_in_the_ending": 1, "outer_planes_before_relaxing": "Mg, N at 0.6 Å, Sr at 2.3 Å", "on_the_relaxed_bare_face": "each element's outermost atom lies at a depth of 0.0 Å for Mg, 0.6 Å for N and 2.3 Å for Sr", "hse06_gap_eV": 2.95, "r2scan_rvv10_gap_without_spin_orbit_coupling_eV": 2.42, "spin_orbit_coupling_included": true, "bare_ionisation_energy_eV": 3.93, "bare_electron_affinity_eV": 0.99}, "film": {"formula": "Ga4GeO8", "space_group": "C2/m", "lattice_lengths_A": [12.183, 3.007, 9.402], "face": "(001)", "cells_in_the_ending": 1, "outer_planes_before_relaxing": "O, Ga at 0.8 Å, GaO at 1.3 Å, O at 1.9 Å", "on_the_relaxed_bare_face": "each element's outermost atom lies at a depth of 0.0 Å for O, 0.9 Å for Ga and 3.4 Å for Ge", "note": "The lattice lengths are the unstrained crystal's, and the bare levels the strained film's.", "hse06_gap_eV": 4.25, "r2scan_rvv10_gap_without_spin_orbit_coupling_eV": 3.02, "spin_orbit_coupling_included": true, "bare_ionisation_energy_eV": 9.04, "bare_electron_affinity_eV": 4.79}, "fit": "4 cells of Ga₄GeO₈(001) on 7 of SrMg₂N₂(0001), with [010] along [1-100], in 78.7 Å² and 261 atoms; the film is strained by +3.8% and +3.5% in the plane and −2.3% along its normal", "values": {"valence_offset_eV": -3.18, "conduction_offset_eV": -1.88, "work_of_separation_J_per_m2": 1.24, "shortest_distance_across_A": 1.93, "interface_dipole_eV": 1.92, "alignment": "staggered (type II), with the lower conduction edge in Ga₄GeO₈ and the higher valence edge in SrMg₂N₂"}, "standard_errors": {}, "definitions": {"valence_offset_eV": "The film's valence edge less the substrate's.", "conduction_offset_eV": "The film's conduction edge less the substrate's.", "work_of_separation_J_per_m2": "The energy to part the interface into two relaxed slabs, with the film still strained.", "shortest_distance_across_A": "The shortest distance between an atom of the substrate and one of the film.", "interface_dipole_eV": "How far joining raises the film's levels against the substrate's, from where a common vacuum level puts them."}, "search": ["the learned potential PET-MAD, with D3's dispersion, relaxed 32 placings, and has a work of separation of 1.41 J/m² for this one", "SrMg₂N₂ ends, before relaxing and in one cell of its face, in Mg, N at 0.6 Å, Sr at 2.3 Å", "Ga₄GeO₈ ends, before relaxing and in one cell of its face, in O, Ga at 0.8 Å, GaO at 1.3 Å, O at 1.9 Å"], "other_endings": [], "bonding": "shortest distance across 1.93 Å (Ga–N, the film's atom first); contacts within 1.17 times their covalent radii and 0.7 Å of both atoms' shortest: Ga–N 1.3 per nm² at 1.93 Å, O–Mg 6.4 per nm² at 1.98–2.21 Å, Ga–Mg 1.3 per nm² at 3.02 Å", "structure": {"cell_A": [[0.0, 6.24, 0.0], [-12.609, -3.12, 0.0], [0.0, 0.0, 56.0]], "symbols": "Mg N Sr N Mg Mg N Sr N Mg Mg N Sr N Mg Mg N Sr N Mg Mg N Sr N Mg Mg N Sr N Mg Mg N Sr N Mg Mg N Sr N Mg Mg N Sr N Mg Mg N Sr N Mg Mg N Sr N Mg Mg N Sr N Mg Mg N Sr N Mg Mg N Sr N Mg Mg N Sr N Mg Mg N Sr N Mg Mg N Sr N Mg Mg N Sr N Mg Mg N Sr N Mg Mg N Sr N Mg Mg N Sr N Mg O Ga O Ga O O Ge O O Ga O Ga O O Ga O Ga O O Ge O O Ga O Ga O O Ga O Ga O O Ge O O Ga O Ga O O Ga O Ga O O Ge O O Ga O Ga O O Ga O Ga O O Ge O O Ga O Ga O O Ga O Ga O O Ge O O Ga O Ga O O Ga O Ga O O Ge O O Ga O Ga O O Ga O Ga O O Ge O O Ga O Ga O O Ga O Ga O O Ge O O Ga O Ga O O Ga O Ga O O Ge O O Ga O Ga O O Ga O Ga O O Ge O O Ga O Ga O O Ga O Ga O O Ge O O Ga O Ga O", "substrate_atoms": 105, "positions_from_the_learned_potential_A": [[-9.01, 1.04, 7.41], [-10.81, 2.08, 7.99], [-10.8, 0.01, 9.76], [-9.0, 1.04, 11.55], [-10.81, 2.08, 12.1], [-9.01, 1.04, 13.75], [-10.81, 2.08, 14.31], [-10.81, -0.0, 16.09], [-9.01, 1.04, 17.87], [-10.81, 2.08, 18.43], [-9.0, 1.05, 20.12], [-10.81, 2.08, 20.62], [-10.77, -0.01, 22.5], [-9.03, 1.01, 24.31], [-10.99, 2.06, 24.9], [-5.4, 1.04, 7.41], [-7.21, 2.08, 7.99], [-7.2, 0.01, 9.76], [-5.4, 1.04, 11.55], [-7.21, 2.08, 12.1], [-5.4, 1.04, 13.75], [-7.21, 2.08, 14.31], [-7.21, -0.0, 16.09], [-5.4, 1.04, 17.87], [-7.21, 2.08, 18.43], [-5.42, 1.03, 20.1], [-7.19, 2.1, 20.62], [-7.2, 0.05, 22.55], [-5.31, 1.14, 23.92], [-6.89, 2.23, 24.98], [-7.21, 4.16, 7.41], [-9.01, -1.04, 7.99], [-9.0, 3.13, 9.76], [-7.2, 4.16, 11.55], [-9.01, -1.04, 12.1], [-7.21, 4.16, 13.75], [-9.01, -1.04, 14.31], [-9.01, 3.12, 16.09], [-7.21, 4.16, 17.87], [-9.01, -1.04, 18.43], [-7.25, 4.19, 20.12], [-9.02, -1.01, 20.62], [-9.0, 3.06, 22.6], [-7.19, 4.21, 24.03], [-8.96, -1.05, 24.84], [-1.8, 1.04, 7.41], [-3.6, 2.08, 7.99], [-3.59, 0.01, 9.76], [-1.8, 1.04, 11.55], [-3.6, 2.08, 12.1], [-1.8, 1.04, 13.75], [-3.6, 2.08, 14.31], [-3.6, -0.0, 16.09], [-1.8, 1.04, 17.87], [-3.6, 2.08, 18.43], [-1.79, 1.02, 20.08], [-3.6, 2.07, 20.63], [-3.63, 0.05, 22.4], [-1.83, 0.97, 24.13], [-3.57, 1.95, 24.79], [-3.6, 4.16, 7.41], [-5.4, -1.04, 7.99], [-5.39, 3.13, 9.76], [-3.6, 4.16, 11.55], [-5.4, -1.04, 12.1], [-3.6, 4.16, 13.75], [-5.4, -1.04, 14.31], [-5.4, 3.12, 16.09], [-3.6, 4.16, 17.87], [-5.4, -1.04, 18.43], [-3.6, 4.15, 20.09], [-5.39, -1.04, 20.62], [-5.5, 3.15, 22.36], [-3.65, 4.09, 25.4], [-5.63, -1.13, 25.16], [-10.81, -2.08, 7.41], [-0.0, 2.08, 7.99], [-12.6, -3.11, 9.76], [-10.81, -2.08, 11.55], [-0.0, 2.08, 12.1], [-10.81, -2.08, 13.75], [-0.0, 2.08, 14.31], [0.0, 0.0, 16.09], [-10.81, -2.08, 17.87], [-0.0, 2.08, 18.43], [-10.79, -2.08, 20.14], [-0.02, 2.08, 20.62], [-0.0, 6.21, 22.48], [-10.79, -2.11, 24.11], [-12.54, -1.06, 24.86], [-0.0, 4.16, 7.41], [-1.8, 5.2, 7.99], [-1.79, 3.13, 9.76], [-12.61, 1.04, 11.55], [-1.8, 5.2, 12.1], [-0.0, 4.16, 13.75], [-1.8, 5.2, 14.31], [-1.8, 3.12, 16.09], [-0.0, 4.16, 17.87], [-1.8, 5.2, 18.43], [-12.59, 1.04, 20.1], [-1.81, 5.18, 20.63], [-1.7, 3.04, 22.37], [-0.11, 4.12, 24.01], [-1.79, 5.18, 24.94], [-6.69, 3.48, 48.59], [-8.22, 3.48, 47.61], [-10.24, 3.48, 47.88], [-11.39, -1.21, 47.72], [-8.09, -1.2, 46.6], [-5.82, 3.47, 45.92], [-6.82, -1.21, 45.19], [-7.85, 3.48, 44.58], [-5.94, -1.21, 43.58], [-8.87, 3.49, 43.07], [-9.86, -1.19, 42.91], [-5.52, 3.48, 42.49], [-7.54, 3.47, 41.72], [-11.63, -2.76, 41.16], [-7.34, -1.21, 40.39], [-9.31, -1.22, 39.97], [-10.3, 3.46, 39.81], [-6.92, 3.48, 39.3], [-11.28, -2.77, 38.24], [-6.08, 3.47, 37.68], [-7.18, -1.2, 37.13], [-11.54, -1.21, 36.07], [-8.16, -1.19, 35.56], [-9.16, 3.49, 35.39], [-11.13, 3.48, 34.98], [-6.83, -1.21, 34.21], [-10.93, -1.2, 33.65], [-6.64, 3.47, 32.88], [-8.6, 3.46, 32.46], [-9.6, -1.22, 32.3], [-6.23, -1.2, 31.73], [-10.63, -1.21, 30.8], [-5.34, 1.93, 30.12], [-6.46, 3.5, 29.47], [-10.42, 3.51, 28.77], [-7.38, 3.51, 27.85], [-8.48, -1.19, 27.37], [-10.48, -1.23, 27.69], [-6.07, 3.35, 26.6], [-0.38, 5.04, 48.59], [-1.92, 5.04, 47.61], [-3.94, 5.04, 47.88], [-5.09, 0.35, 47.72], [-1.79, 0.36, 46.6], [-12.12, 1.91, 45.92], [-0.51, 0.35, 45.19], [-1.55, 5.04, 44.58], [-12.25, -2.77, 43.58], [-2.56, 5.05, 43.07], [-3.56, 0.37, 42.91], [-11.83, 1.92, 42.49], [-1.23, 5.03, 41.72], [-5.33, -1.2, 41.16], [-1.04, 0.35, 40.39], [-3.0, 0.34, 39.97], [-4.0, 5.02, 39.81], [-0.62, 5.04, 39.3], [-4.98, -1.21, 38.24], [-12.39, 1.91, 37.68], [-0.88, 0.36, 37.13], [-5.24, 0.35, 36.07], [-1.86, 0.37, 35.56], [-2.85, 5.05, 35.39], [-4.82, 5.04, 34.98], [-0.53, 0.35, 34.21], [-4.62, 0.36, 33.65], [-0.33, 5.03, 32.88], [-2.3, 5.02, 32.46], [-3.3, 0.34, 32.3], [-12.58, -2.78, 31.75], [-4.25, 0.36, 30.66], [-11.67, 0.33, 30.22], [-0.01, 5.05, 29.46], [-4.31, 4.92, 28.55], [-0.78, 5.0, 27.77], [-1.99, 0.29, 27.56], [-4.08, 0.31, 27.73], [-11.75, 2.0, 26.79], [-6.69, 0.36, 48.59], [-8.22, 0.36, 47.61], [-10.24, 0.36, 47.88], [-11.39, 1.91, 47.72], [-8.09, 1.92, 46.6], [-5.82, 0.35, 45.92], [-6.82, 1.91, 45.19], [-7.85, 0.36, 44.58], [-5.94, 1.91, 43.58], [-8.87, 0.37, 43.07], [-9.86, 1.93, 42.91], [-5.52, 0.36, 42.49], [-7.54, 0.35, 41.72], [-11.63, 0.36, 41.16], [-7.34, 1.91, 40.39], [-9.31, 1.9, 39.97], [-10.3, 0.34, 39.81], [-6.92, 0.36, 39.3], [-11.28, 0.35, 38.24], [-6.08, 0.35, 37.68], [-7.18, 1.92, 37.13], [-11.54, 1.91, 36.07], [-8.16, 1.93, 35.56], [-9.16, 0.37, 35.39], [-11.13, 0.36, 34.98], [-6.83, 1.91, 34.21], [-10.93, 1.92, 33.65], [-6.64, 0.35, 32.88], [-8.6, 0.34, 32.46], [-9.6, 1.9, 32.3], [-6.25, 1.91, 31.71], [-10.59, 1.89, 30.76], [-5.36, -1.24, 30.13], [-6.39, 0.34, 29.42], [-10.51, 0.29, 28.74], [-7.28, 0.32, 27.76], [-8.36, 1.89, 27.65], [-10.26, 1.9, 27.89], [-5.76, 0.19, 26.71], [-0.38, 1.92, 48.59], [-1.92, 1.92, 47.61], [-3.94, 1.92, 47.88], [-5.09, 3.47, 47.72], [-1.79, 3.48, 46.6], [-12.12, -1.21, 45.92], [-0.51, 3.47, 45.19], [-1.55, 1.92, 44.58], [-12.25, 0.35, 43.58], [-2.56, 1.93, 43.07], [-3.56, 3.49, 42.91], [-11.83, -1.2, 42.49], [-1.23, 1.91, 41.72], [-5.33, 1.92, 41.16], [-1.04, 3.47, 40.39], [-3.0, 3.46, 39.97], [-4.0, 1.9, 39.81], [-0.62, 1.92, 39.3], [-4.98, 1.91, 38.24], [-12.39, -1.21, 37.68], [-0.88, 3.48, 37.13], [-5.24, 3.47, 36.07], [-1.86, 3.49, 35.56], [-2.85, 1.93, 35.39], [-4.82, 1.92, 34.98], [-0.53, 3.47, 34.21], [-4.62, 3.48, 33.65], [-0.33, 1.91, 32.88], [-2.3, 1.9, 32.46], [-3.3, 3.46, 32.3], [-0.01, 3.47, 31.73], [-4.29, 3.45, 30.72], [-11.66, -2.77, 30.21], [-0.05, 1.86, 29.49], [-4.3, 2.0, 28.44], [-0.99, 1.89, 27.85], [-1.82, 3.5, 27.63], [-4.17, 3.56, 27.18], [-12.07, -1.2, 26.79]], "relaxed_positions_A": [[-9.01, 1.04, 7.41], [-10.81, 2.08, 7.99], [-10.8, 0.01, 9.76], [-9.0, 1.04, 11.55], [-10.81, 2.08, 12.1], [-9.01, 1.04, 13.75], [-10.81, 2.08, 14.31], [-10.81, 0.0, 16.09], [-9.01, 1.04, 17.87], [-10.81, 2.08, 18.43], [-9.0, 1.05, 20.12], [-10.81, 2.08, 20.65], [-10.78, -0.01, 22.49], [-9.04, 1.03, 24.36], [-11.02, 2.06, 24.91], [-5.4, 1.04, 7.41], [-7.21, 2.08, 7.99], [-7.2, 0.01, 9.76], [-5.4, 1.04, 11.55], [-7.21, 2.08, 12.1], [-5.4, 1.04, 13.75], [-7.21, 2.08, 14.31], [-7.21, 0.0, 16.09], [-5.4, 1.04, 17.87], [-7.21, 2.08, 18.43], [-5.43, 1.03, 20.09], [-7.19, 2.1, 20.64], [-7.18, 0.04, 22.56], [-5.29, 1.22, 23.93], [-6.88, 2.24, 24.98], [-7.21, 4.16, 7.41], [-9.01, -1.04, 7.99], [-9.0, 3.13, 9.76], [-7.2, 4.16, 11.55], [-9.01, -1.04, 12.1], [-7.21, 4.16, 13.75], [-9.01, -1.04, 14.31], [-9.01, 3.12, 16.09], [-7.21, 4.16, 17.87], [-9.01, -1.04, 18.43], [-7.25, 4.19, 20.11], [-9.02, -1.02, 20.65], [-9.0, 3.07, 22.6], [-7.2, 4.21, 24.05], [-8.95, -1.05, 24.86], [-1.8, 1.04, 7.41], [-3.6, 2.08, 7.99], [-3.59, 0.01, 9.76], [-1.8, 1.04, 11.55], [-3.6, 2.08, 12.1], [-1.8, 1.04, 13.75], [-3.6, 2.08, 14.31], [-3.6, 0.0, 16.09], [-1.8, 1.04, 17.87], [-3.6, 2.08, 18.43], [-1.79, 1.02, 20.08], [-3.6, 2.07, 20.65], [-3.64, 0.08, 22.38], [-1.82, 1.0, 24.14], [-3.55, 1.99, 24.8], [-3.6, 4.16, 7.41], [-5.4, -1.04, 7.99], [-5.39, 3.13, 9.76], [-3.6, 4.16, 11.55], [-5.4, -1.04, 12.1], [-3.6, 4.16, 13.75], [-5.4, -1.04, 14.31], [-5.4, 3.12, 16.09], [-3.6, 4.16, 17.87], [-5.4, -1.04, 18.43], [-3.6, 4.16, 20.09], [-5.39, -1.03, 20.64], [-5.51, 3.16, 22.33], [-3.62, 4.1, 25.44], [-5.64, -1.23, 25.23], [-10.81, -2.08, 7.41], [-0.0, 2.08, 7.99], [-12.6, -3.11, 9.76], [-10.81, -2.08, 11.55], [0.0, 2.08, 12.1], [-10.81, -2.08, 13.75], [0.0, 2.08, 14.31], [0.0, 0.0, 16.09], [-10.81, -2.08, 17.87], [0.0, 2.08, 18.43], [-10.79, -2.08, 20.13], [-0.01, 2.08, 20.65], [-0.01, 6.22, 22.46], [-10.77, -2.09, 24.18], [-12.56, -1.04, 24.87], [-0.0, 4.16, 7.41], [-1.8, 5.2, 7.99], [-1.79, 3.13, 9.76], [-12.61, 1.04, 11.55], [-1.8, 5.2, 12.1], [0.0, 4.16, 13.75], [-1.8, 5.2, 14.31], [-1.8, 3.12, 16.09], [0.0, 4.16, 17.87], [-1.8, 5.2, 18.43], [-12.58, 1.05, 20.09], [-1.81, 5.19, 20.64], [-1.7, 3.06, 22.35], [-0.12, 4.14, 24.01], [-1.78, 5.22, 24.93], [-6.67, 3.46, 48.56], [-8.21, 3.45, 47.57], [-10.23, 3.45, 47.84], [-11.38, -1.23, 47.68], [-8.08, -1.23, 46.56], [-5.8, 3.45, 45.88], [-6.8, -1.23, 45.16], [-7.83, 3.45, 44.54], [-5.93, -1.23, 43.54], [-8.85, 3.47, 43.04], [-9.85, -1.21, 42.87], [-5.51, 3.45, 42.46], [-7.52, 3.45, 41.68], [-11.62, -2.79, 41.13], [-7.33, -1.23, 40.35], [-9.29, -1.25, 39.94], [-10.29, 3.43, 39.77], [-6.91, 3.45, 39.27], [-11.27, -2.79, 38.2], [-6.07, 3.45, 37.65], [-7.17, -1.22, 37.09], [-11.53, -1.23, 36.03], [-8.15, -1.21, 35.52], [-9.14, 3.47, 35.36], [-11.11, 3.45, 34.94], [-6.82, -1.23, 34.17], [-10.91, -1.23, 33.61], [-6.62, 3.45, 32.84], [-8.59, 3.43, 32.42], [-9.59, -1.25, 32.26], [-6.22, -1.23, 31.72], [-10.62, -1.23, 30.78], [-5.33, 1.91, 30.09], [-6.44, 3.48, 29.48], [-10.46, 3.49, 28.72], [-7.36, 3.48, 27.84], [-8.45, -1.21, 27.41], [-10.48, -1.26, 27.61], [-6.04, 3.34, 26.62], [-0.37, 5.02, 48.56], [-1.9, 5.01, 47.57], [-3.92, 5.01, 47.84], [-5.07, 0.33, 47.68], [-1.77, 0.33, 46.56], [-12.1, 1.89, 45.88], [-0.5, 0.33, 45.16], [-1.53, 5.01, 44.54], [-12.23, -2.79, 43.54], [-2.55, 5.03, 43.04], [-3.54, 0.35, 42.87], [-11.81, 1.89, 42.46], [-1.22, 5.01, 41.68], [-5.31, -1.23, 41.13], [-1.02, 0.33, 40.35], [-2.99, 0.31, 39.94], [-3.98, 4.99, 39.77], [-0.6, 5.01, 39.27], [-4.96, -1.23, 38.2], [-12.37, 1.89, 37.65], [-0.86, 0.34, 37.09], [-5.22, 0.33, 36.03], [-1.84, 0.35, 35.52], [-2.84, 5.03, 35.36], [-4.81, 5.01, 34.94], [-0.51, 0.33, 34.17], [-4.61, 0.33, 33.61], [-0.32, 5.01, 32.84], [-2.28, 4.99, 32.42], [-3.28, 0.31, 32.26], [-12.56, -2.8, 31.74], [-4.25, 0.34, 30.67], [-11.67, 0.3, 30.18], [-0.03, 5.02, 29.48], [-4.31, 4.93, 28.55], [-0.81, 4.97, 27.78], [-2.0, 0.25, 27.57], [-4.07, 0.29, 27.66], [-11.79, 1.97, 26.79], [-6.67, 0.34, 48.56], [-8.21, 0.33, 47.57], [-10.23, 0.33, 47.84], [-11.38, 1.89, 47.68], [-8.08, 1.89, 46.56], [-5.8, 0.33, 45.88], [-6.8, 1.89, 45.16], [-7.83, 0.33, 44.54], [-5.93, 1.89, 43.54], [-8.85, 0.35, 43.04], [-9.85, 1.91, 42.87], [-5.51, 0.33, 42.46], [-7.52, 0.33, 41.68], [-11.62, 0.33, 41.13], [-7.33, 1.89, 40.35], [-9.29, 1.87, 39.94], [-10.29, 0.31, 39.77], [-6.91, 0.33, 39.27], [-11.27, 0.33, 38.2], [-6.07, 0.33, 37.65], [-7.17, 1.9, 37.09], [-11.53, 1.89, 36.03], [-8.15, 1.91, 35.52], [-9.14, 0.35, 35.36], [-11.11, 0.33, 34.94], [-6.82, 1.89, 34.17], [-10.91, 1.89, 33.61], [-6.62, 0.33, 32.84], [-8.59, 0.31, 32.42], [-9.59, 1.87, 32.26], [-6.24, 1.88, 31.7], [-10.59, 1.87, 30.74], [-5.35, -1.25, 30.1], [-6.39, 0.32, 29.43], [-10.54, 0.26, 28.7], [-7.28, 0.3, 27.76], [-8.35, 1.87, 27.68], [-10.26, 1.87, 27.83], [-5.77, 0.17, 26.7], [-0.37, 1.9, 48.56], [-1.9, 1.89, 47.57], [-3.92, 1.89, 47.84], [-5.07, 3.45, 47.68], [-1.77, 3.45, 46.56], [-12.1, -1.23, 45.88], [-0.5, 3.45, 45.16], [-1.53, 1.89, 44.54], [-12.23, 0.33, 43.54], [-2.55, 1.91, 43.04], [-3.54, 3.47, 42.87], [-11.81, -1.23, 42.46], [-1.22, 1.89, 41.68], [-5.31, 1.89, 41.13], [-1.02, 3.45, 40.35], [-2.99, 3.43, 39.94], [-3.98, 1.87, 39.77], [-0.6, 1.89, 39.27], [-4.96, 1.89, 38.2], [-12.37, -1.23, 37.65], [-0.86, 3.46, 37.09], [-5.22, 3.45, 36.03], [-1.84, 3.47, 35.52], [-2.84, 1.91, 35.36], [-4.81, 1.89, 34.94], [-0.51, 3.45, 34.17], [-4.61, 3.45, 33.61], [-0.32, 1.89, 32.84], [-2.28, 1.87, 32.42], [-3.28, 3.43, 32.26], [0.02, 3.45, 31.73], [-4.29, 3.43, 30.71], [-11.66, -2.79, 30.17], [-0.07, 1.84, 29.51], [-4.3, 1.96, 28.45], [-1.02, 1.86, 27.87], [-1.87, 3.47, 27.72], [-4.1, 3.54, 27.22], [-12.13, -1.21, 26.8]], "largest_force_eV_per_A": 0.037}, "notes_on_the_results": {"warnings": ["The slab of Ga₄GeO₈ carries a field, by which its levels are put 0.15 eV lower at the interface than in its middle. The values are less sure for that.", "The joined cell has rearranged, moving an atom of N in SrMg₂N₂ by 1.2 Å, and another search could end elsewhere."]}, "run_times": ["structure search with the learned potential PET-MAD and D3 (261 atoms): 704 s on 16 vCPUs (AMD EPYC).", "r²SCAN+rVV10 potentials and edges of a bulk crystal in our DFT code, 2 runs (5 to 13 atoms): 6 to 10 s each on 16 vCPUs (AMD EPYC, Intel Xeon).", "HSE06 band edges of a bulk crystal in our DFT code, 2 runs (5 to 13 atoms): 9 to 13 s each on 16 vCPUs (Intel Xeon).", "r²SCAN+rVV10 relaxation of a slab in our DFT code, 3 runs (105 to 261 atoms): 90 to 1,889 s each on 16 vCPUs (Intel Xeon).", "r²SCAN+rVV10 single point of a slab in our DFT code, 3 runs (105 to 261 atoms): 77 to 533 s each on 16 vCPUs (Intel Xeon)."]}